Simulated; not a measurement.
{"material": "I4/mmm Hf₃Te₂(001) on Cmcm La₃TaO₇(001)", "family": "metals on semiconductors and insulators", "design": {"substrate": "La3TaO7", "film": "Hf3Te2", "fit": 1}, "method": "One abrupt interface between two stoichiometric slabs in vacuum, at 0 K, with the film strained to the substrate. Indices are on the axes of each space group's standard setting. Each crystal was relaxed beforehand in r²SCAN+rVV10 in VASP. The learned potential PET-MAD ranked its faces and endings, and with D3 chose the arrangement, and but for magnetic metals and some other magnets set the film's thinning and inner displacements and each slab's far face, which DFT holds as they are. r²SCAN+rVV10 in our DFT code (PAW, 480 eV, dipole correction) relaxed up to 6 Å on each side of the interface, and the same atoms of each slab alone, for up to three pairs of endings. The values are those of the pair with the highest work of separation less the cost of its two cuts, which is the potential's less what the bare slabs gain in DFT. Band edges are those of the unstrained bulk crystals in HSE06, plus any spin–orbit shift from r²SCAN in VASP, lined up by the atoms' potentials in each slab's middle, and followed to the interface along any field there.", "check_against_measurements": {"summary": "The barriers were compared with published measurements on 249 pairs, whatever face was measured and with a pair's two barriers related by its measured gap, and were 0.45 eV off for electrons and 0.53 for holes (root mean square), with the largest misses on wide gaps. Their differences between two substrates under one metal beat predicting none, though for electrons only narrowly without the gaps of over 5 eV, but those between two metals on one substrate didn't: they were 0.44 eV off against 0.38, though 70% of those measured at 0.2 eV or more had the right sign. The works were compared with those of 62 pairs, mostly from liquid drops on ceramics or glass and then raised by 28% (the median by which the solid metals' calculated surface energies exceed their liquids' measured surface tensions), and were 0.76 J/m² too high on average, most of all on nitrides, SiC and diamond, and their differences were worse than predicting none (1.04 against 0.54 J/m²). The dipole is unchecked. Where two metals' barriers were calculated to differ by 0.65 eV or more, the measured difference was typically a third of that, so a ranking of metals is the calculation's, and may not hold in real contacts. The 25 electron barriers that were calculated at 0.6 eV or less, with 1.5 eV or more for holes, were 0.5 eV too low on average. About a fifth of the library was added after this comparison: most of its magnets, ordered alloys and semimetals, every crystal of over 24 atoms, and those with Pr, Nd or a noble gas. Eleven electron barriers with those metals, seven of them Cr's, were then 0.77 eV off, or 0.43 without Cr on BN, which was 2.2 eV too low. Three more were stopped unfinished.", "properties": {"electron barrier": {"bar": "missed, with an error in a change of substrate of 0.63 eV, against a bar of 0.40 and 1.31 for predicting no change", "least_change_taken_as_resolved": "0.65 eV"}, "hole barrier": {"bar": "missed, with an error in a change of substrate of 0.80 eV, against a bar of 0.40 and 1.71 for predicting no change", "least_change_taken_as_resolved": "0.8 eV"}}, "failed": {"a barrier's change between two metals on one substrate": "an error of 0.44 eV, against a bar of 0.40 and 0.38 for predicting no change", "work of separation": "an error in a change of 1.04 J/m², against a bar of 0.45 and 0.54 for predicting no change"}}, "warnings": ["Nothing tests how far the two crystals would react in time, or whether this interface could be grown. Other faces, endings or oxygen contents can give very different values."], "caution": "Some of these results are doubtful; see the notes after them.", "substrate": {"formula": "La3TaO7", "space_group": "Cmcm", "lattice_lengths_A": [11.17, 7.529, 7.749], "face": "(001)", "cells_in_the_ending": 1, "outer_planes_before_relaxing": "La₂O₃, LaTaO₂ at 1.8 Å, O₂ at 2.2 Å", "on_the_relaxed_bare_face": "each element's outermost atom lies at a depth of 0.0 Å for O, 0.1 Å for La and 1.8 Å for Ta", "hse06_gap_eV": 4.93, "r2scan_rvv10_gap_without_spin_orbit_coupling_eV": 3.94, "spin_orbit_coupling_included": true, "bare_ionisation_energy_eV": 5.09, "bare_electron_affinity_eV": 0.16}, "film": {"formula": "Hf3Te2", "space_group": "I4/mmm", "lattice_lengths_A": [3.68, 3.68, 18.276], "face": "(001)", "cells_in_the_ending": 1, "outer_planes_before_relaxing": "Te, Hf at 1.3 Å", "on_the_relaxed_bare_face": "each element's outermost atom lies at a depth of 0.0 Å for Te and 1.3 Å for Hf", "note": "The lattice lengths are the unstrained crystal's, and the bare levels the strained film's.", "bare_work_function_eV": 4.11}, "fit": "6 cells of Hf₃Te₂(001) on 2 of La₃TaO₇(001), with [010] along [010], in 84.1 Å² and 170 atoms; the film is strained by +2.3% and +1.2% in the plane and −0.9% along its normal", "values": {"electron_barrier_eV": 3.76, "hole_barrier_eV": 1.17, "work_of_separation_J_per_m2": 0.39, "shortest_distance_across_A": 3.22, "interface_dipole_eV": 0.2}, "standard_errors": {}, "definitions": {"electron_barrier_eV": "The substrate's conduction edge less the Fermi level.", "hole_barrier_eV": "The Fermi level less the substrate's valence edge.", "work_of_separation_J_per_m2": "The energy to part the interface into two relaxed slabs, with the film still strained.", "shortest_distance_across_A": "The shortest distance between an atom of the substrate and one of the film.", "interface_dipole_eV": "How far joining raises the film's levels against the substrate's, from where a common vacuum level puts them."}, "search": ["the learned potential PET-MAD, with D3's dispersion, relaxed 32 placings of 2 pairs of endings, and has a work of separation of 0.61 J/m² for this one", "La₃TaO₇ ends, before relaxing and in one cell of its face, in La₂O₃, LaTaO₂ at 1.8 Å, O₂ at 2.2 Å", "Hf₃Te₂ ends, before relaxing and in one cell of its face, in Te, Hf at 1.3 Å"], "other_endings": ["in the same DFT with La₃TaO₇ ending in LaTaO₂, O₂ at 0.5 Å, La₂O₃ at 2.2 Å, which ranks 0.06 J/m² behind: electron barrier 2.41 eV, hole barrier 2.52 eV, dipole +0.03 eV and work of separation 0.30 J/m², with a bare ionisation energy of 6.61 eV for La₃TaO₇ and Te–Ta nearest across (its joined cell's furthest atom, of La, moved 0.27 Å; less sure, for a rearranged bare slab)"], "bonding": "shortest distance across 3.22 Å (Te–O, the film's atom first); contacts within 1.17 times their covalent radii and 0.7 Å of both atoms' shortest: Te–La 7.1 per nm² at 3.58–3.89 Å", "structure": {"cell_A": [[-4.208, 6.243, 0.0], [-9.263, -6.243, 0.0], [0.0, 0.0, 50.4]], "symbols": "O O La Ta O O La La O O O O O La Ta O O La La O O O O O La Ta O O La La O O O O O La Ta O O La La O O O O O La Ta O O La La O O O O O La Ta O O La La O O O O O La Ta O O La La O O O O O La Ta O O La La O O O O O La Ta O O La La O O O O O La Ta O O La La O O O Te Hf Hf Hf Te Te Hf Hf Hf Te Te Hf Hf Hf Te Te Hf Hf Hf Te Te Hf Hf Hf Te Te Hf Hf Hf Te Te Hf Hf Hf Te Te Hf Hf Hf Te Te Hf Hf Hf Te Te Hf Hf Hf Te Te Hf Hf Hf Te Te Hf Hf Hf Te", "substrate_atoms": 110, "positions_from_the_learned_potential_A": [[-9.53, -3.41, 7.42], [-2.53, 1.31, 7.41], [-6.62, -0.17, 7.71], [-2.1, 3.11, 7.82], [-4.04, 3.69, 7.84], [-11.17, -1.12, 7.84], [-8.29, -3.02, 9.43], [-3.35, 0.31, 9.43], [-1.85, 2.72, 9.63], [-5.65, 0.89, 9.51], [-7.96, -0.67, 9.5], [-4.02, 3.52, 11.28], [-11.01, -1.2, 11.27], [-6.71, -0.04, 11.52], [-11.35, -3.15, 11.57], [-9.42, -3.52, 11.77], [-2.47, 1.17, 11.78], [-5.05, 2.96, 13.46], [-10.11, -0.46, 13.46], [-11.64, -2.72, 13.46], [-7.83, -0.97, 13.46], [-5.43, 0.65, 13.46], [-9.43, -3.5, 15.13], [-2.48, 1.19, 15.13], [-6.74, 0.0, 15.4], [-2.1, 3.12, 15.4], [-4.04, 3.5, 15.66], [-10.99, -1.19, 15.66], [-8.42, -2.96, 17.34], [-3.36, 0.46, 17.34], [-11.09, -3.53, 17.34], [-5.64, 0.97, 17.34], [-8.05, -0.65, 17.34], [-4.04, 3.5, 19.01], [-10.99, -1.19, 19.01], [-6.74, 0.0, 19.27], [-2.1, 3.12, 19.27], [-9.43, -3.5, 19.54], [-2.48, 1.19, 19.54], [-5.03, 2.93, 21.21], [-10.09, -0.5, 21.22], [-2.42, 3.56, 21.17], [-7.81, -0.98, 21.17], [-5.41, 0.63, 21.17], [-9.46, -3.28, 22.75], [-2.57, 1.25, 22.8], [-6.63, -0.13, 23.19], [-2.13, 3.15, 23.17], [-4.06, 3.54, 23.42], [-11.07, -1.13, 23.42], [-8.6, -2.98, 24.95], [-3.21, 0.59, 24.99], [-11.01, -3.59, 24.98], [-5.41, 1.08, 24.81], [-8.23, -0.74, 24.78], [-7.0, 2.84, 7.42], [-9.27, 1.31, 7.41], [-13.35, -0.17, 7.71], [-8.84, 3.11, 7.82], [-6.57, -2.55, 7.84], [-4.43, -1.12, 7.84], [-5.76, 3.22, 9.43], [-10.09, 0.31, 9.43], [-8.59, 2.72, 9.63], [-8.17, -5.35, 9.51], [-1.23, -0.67, 9.5], [-6.55, -2.73, 11.28], [-4.27, -1.2, 11.27], [-4.18, 6.21, 11.52], [-8.82, 3.09, 11.57], [-6.89, 2.73, 11.77], [-9.2, 1.17, 11.78], [-7.57, -3.29, 13.46], [-3.37, -0.46, 13.46], [-4.9, -2.72, 13.46], [-5.3, 5.27, 13.46], [-12.16, 0.65, 13.46], [-6.9, 2.74, 15.13], [-9.21, 1.19, 15.13], [0.0, 0.0, 15.4], [-4.63, -3.12, 15.4], [-6.57, -2.74, 15.66], [-4.26, -1.19, 15.66], [-5.9, 3.29, 17.34], [-10.1, 0.46, 17.34], [-8.57, 2.72, 17.34], [-8.17, -5.27, 17.34], [-1.31, -0.65, 17.34], [-6.57, -2.74, 19.01], [-4.26, -1.19, 19.01], [0.0, 0.0, 19.27], [-4.63, -3.12, 19.27], [-6.9, 2.74, 19.54], [-9.21, 1.19, 19.54], [-7.54, -3.32, 21.22], [-3.36, -0.48, 21.21], [-4.92, -2.67, 21.17], [-5.29, 5.25, 21.17], [-12.16, 0.63, 21.17], [-6.93, 2.85, 22.8], [-9.4, 1.29, 22.76], [-4.12, 6.08, 23.19], [-4.65, -3.09, 23.17], [-6.58, -2.65, 23.42], [-4.29, -1.15, 23.42], [-6.07, 3.2, 24.98], [-10.01, 0.61, 24.94], [-8.53, 2.62, 24.98], [-8.02, -5.13, 24.78], [-1.5, -0.82, 24.81], [-6.86, -1.44, 42.99], [-7.35, -4.04, 41.69], [-6.86, -1.43, 40.02], [-7.35, -4.03, 38.35], [-6.86, -1.43, 37.05], [-7.36, -4.04, 33.97], [-6.86, -1.43, 32.67], [-7.35, -4.04, 31.0], [-6.84, -1.43, 29.35], [-6.38, 1.15, 28.03], [-3.77, 0.65, 42.99], [-4.26, -1.95, 41.69], [-3.77, 0.65, 40.02], [-4.26, -1.95, 38.35], [-3.78, 0.65, 37.05], [-4.27, -1.95, 33.97], [-3.77, 0.65, 32.67], [-4.27, -1.95, 30.99], [-3.78, 0.65, 29.37], [-3.3, 3.24, 27.99], [-9.95, -3.52, 42.99], [-1.18, 0.13, 41.69], [-9.95, -3.52, 40.02], [-1.18, 0.13, 38.35], [-9.95, -3.52, 37.05], [-1.18, 0.13, 33.97], [-9.95, -3.51, 32.67], [-1.18, 0.13, 31.0], [-9.97, -3.53, 29.37], [-9.46, -0.95, 28.05], [-8.96, 1.69, 42.99], [-9.46, -0.91, 41.69], [-8.96, 1.69, 40.02], [-9.46, -0.91, 38.35], [-8.97, 1.69, 37.05], [-9.46, -0.91, 33.97], [-8.97, 1.69, 32.67], [-9.46, -0.92, 31.0], [-8.95, 1.7, 29.36], [-4.25, -1.94, 27.99], [-5.88, 3.77, 42.99], [-6.37, 1.17, 41.69], [-5.88, 3.77, 40.02], [-6.37, 1.17, 38.35], [-5.88, 3.77, 37.05], [-6.37, 1.17, 33.97], [-5.88, 3.77, 32.67], [-6.37, 1.17, 31.0], [-5.88, 3.77, 29.37], [-1.17, 0.13, 28.03], [-12.05, -0.4, 42.99], [-3.28, 3.25, 41.69], [-12.05, -0.39, 40.02], [-3.28, 3.25, 38.35], [-12.06, -0.39, 37.05], [-3.29, 3.25, 33.97], [-12.05, -0.39, 32.67], [-3.29, 3.25, 30.99], [-12.07, -0.41, 29.35], [-7.32, -4.05, 28.04]], "relaxed_positions_A": [[-9.53, -3.41, 7.42], [-2.53, 1.31, 7.41], [-6.62, -0.17, 7.71], [-2.1, 3.11, 7.82], [-4.04, 3.69, 7.84], [-11.17, -1.12, 7.84], [-8.29, -3.02, 9.43], [-3.35, 0.31, 9.43], [-1.85, 2.72, 9.63], [-5.65, 0.89, 9.51], [-7.96, -0.67, 9.5], [-4.02, 3.52, 11.28], [-11.01, -1.2, 11.27], [-6.71, -0.04, 11.52], [-11.35, -3.15, 11.57], [-9.42, -3.52, 11.77], [-2.47, 1.17, 11.78], [-5.05, 2.96, 13.46], [-10.11, -0.46, 13.46], [-11.64, -2.72, 13.46], [-7.83, -0.97, 13.46], [-5.43, 0.65, 13.46], [-9.43, -3.5, 15.13], [-2.48, 1.19, 15.13], [-6.74, 0.0, 15.4], [-2.1, 3.12, 15.4], [-4.04, 3.5, 15.66], [-10.99, -1.19, 15.66], [-8.42, -2.96, 17.34], [-3.36, 0.46, 17.34], [-11.09, -3.53, 17.34], [-5.64, 0.97, 17.34], [-8.05, -0.65, 17.34], [-4.04, 3.5, 19.01], [-10.99, -1.19, 19.01], [-6.74, 0.0, 19.27], [-2.1, 3.12, 19.27], [-9.43, -3.5, 19.54], [-2.48, 1.19, 19.54], [-5.02, 2.93, 21.18], [-10.09, -0.5, 21.19], [-2.41, 3.56, 21.19], [-7.81, -0.98, 21.22], [-5.41, 0.63, 21.22], [-9.46, -3.34, 22.77], [-2.55, 1.24, 22.81], [-6.63, -0.14, 23.21], [-2.13, 3.16, 23.17], [-4.07, 3.54, 23.44], [-11.05, -1.14, 23.44], [-8.61, -2.99, 24.9], [-3.22, 0.61, 24.93], [-11.03, -3.59, 25.0], [-5.44, 1.06, 24.98], [-8.2, -0.75, 24.92], [-7.0, 2.84, 7.42], [-9.27, 1.31, 7.41], [-13.35, -0.17, 7.71], [-8.84, 3.11, 7.82], [-6.57, -2.55, 7.84], [-4.43, -1.12, 7.84], [-5.76, 3.22, 9.43], [-10.09, 0.31, 9.43], [-8.59, 2.72, 9.63], [-8.17, -5.35, 9.51], [-1.23, -0.67, 9.5], [-6.55, -2.73, 11.28], [-4.27, -1.2, 11.27], [-4.18, 6.21, 11.52], [-8.82, 3.09, 11.57], [-6.89, 2.73, 11.77], [-9.2, 1.17, 11.78], [-7.57, -3.29, 13.46], [-3.37, -0.46, 13.46], [-4.9, -2.72, 13.46], [-5.3, 5.27, 13.46], [-12.16, 0.65, 13.46], [-6.9, 2.74, 15.13], [-9.21, 1.19, 15.13], [0.0, 0.0, 15.4], [-4.63, -3.12, 15.4], [-6.57, -2.74, 15.66], [-4.26, -1.19, 15.66], [-5.9, 3.29, 17.34], [-10.1, 0.46, 17.34], [-8.57, 2.72, 17.34], [-8.17, -5.27, 17.34], [-1.31, -0.65, 17.34], [-6.57, -2.74, 19.01], [-4.26, -1.19, 19.01], [0.0, 0.0, 19.27], [-4.63, -3.12, 19.27], [-6.9, 2.74, 19.54], [-9.21, 1.19, 19.54], [-7.54, -3.32, 21.19], [-3.36, -0.49, 21.18], [-4.92, -2.67, 21.19], [-5.29, 5.25, 21.22], [-12.16, 0.62, 21.22], [-6.93, 2.83, 22.81], [-9.35, 1.27, 22.77], [-4.12, 6.09, 23.21], [-4.65, -3.08, 23.17], [-6.59, -2.68, 23.44], [-4.28, -1.14, 23.44], [-6.09, 3.21, 24.93], [-10.0, 0.62, 24.9], [-8.53, 2.63, 25.0], [-8.01, -5.17, 24.93], [-1.47, -0.8, 24.98], [-6.87, -1.43, 43.06], [-7.36, -4.03, 41.75], [-6.87, -1.43, 40.09], [-7.36, -4.03, 38.42], [-6.87, -1.43, 37.12], [-7.36, -4.03, 34.04], [-6.87, -1.43, 32.74], [-7.36, -4.03, 31.06], [-6.85, -1.42, 29.38], [-6.38, 1.16, 28.05], [-3.78, 0.65, 43.06], [-4.27, -1.95, 41.75], [-3.78, 0.65, 40.09], [-4.27, -1.95, 38.42], [-3.78, 0.65, 37.12], [-4.28, -1.95, 34.04], [-3.78, 0.66, 32.74], [-4.27, -1.94, 31.04], [-3.78, 0.66, 29.39], [-3.3, 3.25, 28.03], [-9.95, -3.51, 43.06], [-1.18, 0.13, 41.75], [-9.95, -3.51, 40.09], [-1.18, 0.13, 38.42], [-9.96, -3.51, 37.12], [-1.19, 0.13, 34.04], [-9.96, -3.51, 32.74], [-1.18, 0.14, 31.05], [-9.97, -3.52, 29.4], [-9.46, -0.93, 28.09], [-8.97, 1.69, 43.06], [-9.46, -0.91, 41.75], [-8.97, 1.69, 40.09], [-9.46, -0.91, 38.42], [-8.98, 1.69, 37.12], [-9.47, -0.91, 34.04], [-8.97, 1.7, 32.74], [-9.46, -0.9, 31.06], [-8.95, 1.7, 29.39], [-4.27, -1.94, 28.03], [-5.88, 3.77, 43.06], [-6.38, 1.17, 41.75], [-5.88, 3.77, 40.09], [-6.38, 1.17, 38.42], [-5.89, 3.77, 37.12], [-6.38, 1.17, 34.04], [-5.88, 3.78, 32.74], [-6.38, 1.18, 31.05], [-5.89, 3.77, 29.39], [-1.17, 0.13, 28.05], [-12.06, -0.39, 43.06], [-3.29, 3.25, 41.75], [-12.06, -0.39, 40.09], [-3.29, 3.26, 38.42], [-12.06, -0.39, 37.12], [-3.29, 3.25, 34.04], [-12.06, -0.39, 32.74], [-3.3, 3.26, 31.05], [-12.07, -0.4, 29.38], [-7.34, -4.04, 28.09]], "largest_force_eV_per_A": 0.074}, "notes_on_the_results": {"known_limit": "Against measurements of liquid metals on crystals with a gap, this method's works of separation did worse than predicting no change. They are those of ideal, clean faces, and can be many times the measured ones, above all on diamond, SiC and nitrides. "}, "run_times": ["structure search with the learned potential PET-MAD and D3 (170 atoms): 410 s on 16 vCPUs (Intel Xeon).", "r²SCAN+rVV10 potentials and edges of a bulk crystal in our DFT code (22 atoms): 7 s on 16 vCPUs (AMD EPYC).", "HSE06 band edges of a bulk crystal in our DFT code (22 atoms): 7 s on 60 vCPUs (AMD EPYC).", "r²SCAN+rVV10 relaxation of a slab in our DFT code, 5 runs (60 to 170 atoms): 51 to 992 s each on 16 vCPUs (AMD EPYC, Intel Xeon).", "r²SCAN+rVV10 single point of a slab in our DFT code, 2 runs (170 atoms): 398 to 535 s each on 60 vCPUs (Intel Xeon).", "r²SCAN+rVV10 single point of a slab in our DFT code, 3 runs (60 to 110 atoms): 45 to 234 s each on 16 vCPUs (AMD EPYC, Intel Xeon)."]}